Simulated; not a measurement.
{"series": "Selective deposition: Hf(NMe₂)₄ [tetrakis(dimethylamido)hafnium] on a layer of each inhibitor on W(110), with half a layer of O in threefold hollows (2×1)", "what_changes": "the inhibitor", "about": "These values are gathered from the members' own records, and the series may have further members that aren't given here. A pair of members is compared in the methods that have both. The methods disagree on it if two put it in opposite orders, each by more than any stated margin, and it's otherwise too close to tell if one is within that margin. Signs are counted likewise. A percentage is null where the mean size is within the margin. Agreement between methods doesn't show that they're right.", "quantities": [{"quantity": "the whole precursor's adsorption energy on the full layer, in eV", "methods_and_checks": ["Plane-wave PAW DFT on slabs in the DFT code. Learned potentials proposed the structures, r²SCAN+rVV10 converged them, and any other method is a single point on those. Energies have no zero-point terms. Each member has the fastest of its searched reactions, by transition-state theory at 250 °C and 10 Pa, so the sort can change along the series. A product can fall back until its by-product leaves, or until a further step uses it up, which is assumed to take a second. An H atom that splits off an arriving molecule on a metal is assumed not to return. The layer is one packing in a small periodic cell, on an ideal slab, and a missing molecule repeats in every cell. A real layer has a range of gaps, and boundaries and dirt, and can spread aside to make room. A co-reactant can also change it, as by hydrolysing a silane's remaining ligands. So these numbers don't say whether a real film grows. No barrier in a layer has been checked against a measurement. Forty cases on layers were searched again, from another seed and with twice the effort. In r²SCAN+rVV10, 76 bound states moved by 0.06 eV on average (5% of the binding), and three were lower by 0.2 to 0.9 eV. 126 reactions' tops moved by 0.15 eV (13% of their mean distance from the gas's level): 12 were lower by 0.2 to 1.3 eV, and 14 higher by 0.2 to 1.0. So the fastest rate at 250 °C moved over a hundredfold on 17 of 75 faces. Both searches share their potentials and their rules for sites, and can miss the same path. These are calculated steps on ideal slabs, and no forecast of whether or where a film grows, even where the methods agree. A rule that we built on such steps called 22 of 50 published cases of selective deposition rightly (44%), where always saying “no selectivity” gets 25."], "members": [{"member": "BuSH [butanethiol]", "r²SCAN+rVV10": -0.65, "rev-vdW-DF2": -0.51, "optB88-vdW": -0.83}, {"member": "SiMe₃(NMe₂) [(dimethylamino)trimethylsilane]", "r²SCAN+rVV10": -0.91, "rev-vdW-DF2": -0.76, "optB88-vdW": -1.08}, {"member": "aniline", "r²SCAN+rVV10": -0.66, "rev-vdW-DF2": -0.53, "optB88-vdW": -0.8}], "agreement": {"margin": 0.1, "all methods": {"on_each_member's_sign": {"agree": 3, "disagree": 0}, "on_each_pair's_order": {"agree": 2, "disagree": 0, "too_close_to_tell": 1}}, "rev-vdW-DF2 against r²SCAN+rVV10": {"on_each_member's_sign": {"agree": 3, "disagree": 0}, "on_each_pair's_order": {"agree": 2, "disagree": 0, "too_close_to_tell": 1}, "mean_difference": 0.14, "mean_absolute_difference_as_percent_of_the_mean_size": 18.9, "mean_absolute_difference_in_changes_between_members_as_percent_of_their_mean_size": 7.7}, "optB88-vdW against r²SCAN+rVV10": {"on_each_member's_sign": {"agree": 3, "disagree": 0}, "on_each_pair's_order": {"agree": 2, "disagree": 0, "too_close_to_tell": 1}, "mean_difference": -0.163, "mean_absolute_difference_as_percent_of_the_mean_size": 22.1, "mean_absolute_difference_in_changes_between_members_as_percent_of_their_mean_size": 15.4}}}, {"quantity": "the energy of the fastest reaction's top on the full layer, from the reactants, in eV", "methods_and_checks": ["Plane-wave PAW DFT on slabs in the DFT code. Learned potentials proposed the structures, r²SCAN+rVV10 converged them, and any other method is a single point on those. Energies have no zero-point terms. Each member has the fastest of its searched reactions, by transition-state theory at 250 °C and 10 Pa, so the sort can change along the series. A product can fall back until its by-product leaves, or until a further step uses it up, which is assumed to take a second. An H atom that splits off an arriving molecule on a metal is assumed not to return. The layer is one packing in a small periodic cell, on an ideal slab, and a missing molecule repeats in every cell. A real layer has a range of gaps, and boundaries and dirt, and can spread aside to make room. A co-reactant can also change it, as by hydrolysing a silane's remaining ligands. So these numbers don't say whether a real film grows. No barrier in a layer has been checked against a measurement. Forty cases on layers were searched again, from another seed and with twice the effort. In r²SCAN+rVV10, 76 bound states moved by 0.06 eV on average (5% of the binding), and three were lower by 0.2 to 0.9 eV. 126 reactions' tops moved by 0.15 eV (13% of their mean distance from the gas's level): 12 were lower by 0.2 to 1.3 eV, and 14 higher by 0.2 to 1.0. So the fastest rate at 250 °C moved over a hundredfold on 17 of 75 faces. Both searches share their potentials and their rules for sites, and can miss the same path. These are calculated steps on ideal slabs, and no forecast of whether or where a film grows, even where the methods agree. A rule that we built on such steps called 22 of 50 published cases of selective deposition rightly (44%), where always saying “no selectivity” gets 25."], "members": [{"member": "BuSH [butanethiol]", "note": "Hf(NMe₂)₄ → C₈H₂₃HfN₄* + H*, by C–H scission, on the face's metal atoms. Its top is a constrained structure, and no saddle.", "r²SCAN+rVV10": 3.16, "rev-vdW-DF2": 3.51, "optB88-vdW": 3.1}, {"member": "SiMe₃(NMe₂) [(dimethylamino)trimethylsilane]", "note": "Hf(NMe₂)₄ → C₈H₂₃HfN₄* + H*, by C–H scission, on the face's metal atoms. Its product has a HfC₈H₂₃N₄ with no bond to the face or the layer. Whether that would stay wasn't calculated.", "r²SCAN+rVV10": -0.23, "rev-vdW-DF2": -0.02, "optB88-vdW": -0.35}, {"member": "aniline", "note": "Hf(NMe₂)₄ → C₈H₂₃HfN₄* + H*, by C–H scission, on the face's metal atoms. Its product has a HfC₈H₂₃N₄ with no bond to the face or the layer. Whether that would stay wasn't calculated.", "r²SCAN+rVV10": 1.04, "rev-vdW-DF2": 1.24, "optB88-vdW": 0.89}], "agreement": {"margin": 0.1, "all methods": {"on_each_member's_sign": {"agree": 2, "disagree": 0, "too_close_to_tell": 1}, "on_each_pair's_order": {"agree": 3, "disagree": 0}}, "rev-vdW-DF2 against r²SCAN+rVV10": {"on_each_member's_sign": {"agree": 2, "disagree": 0, "too_close_to_tell": 1}, "on_each_pair's_order": {"agree": 3, "disagree": 0}, "mean_difference": 0.253, "mean_absolute_difference_as_percent_of_the_mean_size": 17.2, "mean_absolute_difference_in_changes_between_members_as_percent_of_their_mean_size": 4.4}, "optB88-vdW against r²SCAN+rVV10": {"on_each_member's_sign": {"agree": 3, "disagree": 0}, "on_each_pair's_order": {"agree": 3, "disagree": 0}, "mean_difference": -0.11, "mean_absolute_difference_as_percent_of_the_mean_size": 7.4, "mean_absolute_difference_in_changes_between_members_as_percent_of_their_mean_size": 2.7}}}, {"quantity": "the whole precursor's adsorption energy on the layer with one molecule missing, in eV", "methods_and_checks": ["Plane-wave PAW DFT on slabs in the DFT code. Learned potentials proposed the structures, r²SCAN+rVV10 converged them, and any other method is a single point on those. Energies have no zero-point terms. Each member has the fastest of its searched reactions, by transition-state theory at 250 °C and 10 Pa, so the sort can change along the series. A product can fall back until its by-product leaves, or until a further step uses it up, which is assumed to take a second. An H atom that splits off an arriving molecule on a metal is assumed not to return. The layer is one packing in a small periodic cell, on an ideal slab, and a missing molecule repeats in every cell. A real layer has a range of gaps, and boundaries and dirt, and can spread aside to make room. A co-reactant can also change it, as by hydrolysing a silane's remaining ligands. So these numbers don't say whether a real film grows. No barrier in a layer has been checked against a measurement. Forty cases on layers were searched again, from another seed and with twice the effort. In r²SCAN+rVV10, 76 bound states moved by 0.06 eV on average (5% of the binding), and three were lower by 0.2 to 0.9 eV. 126 reactions' tops moved by 0.15 eV (13% of their mean distance from the gas's level): 12 were lower by 0.2 to 1.3 eV, and 14 higher by 0.2 to 1.0. So the fastest rate at 250 °C moved over a hundredfold on 17 of 75 faces. Both searches share their potentials and their rules for sites, and can miss the same path. These are calculated steps on ideal slabs, and no forecast of whether or where a film grows, even where the methods agree. A rule that we built on such steps called 22 of 50 published cases of selective deposition rightly (44%), where always saying “no selectivity” gets 25."], "members": [{"member": "BuSH [butanethiol]", "r²SCAN+rVV10": -0.66, "rev-vdW-DF2": -0.53, "optB88-vdW": -0.84}, {"member": "SiMe₃(NMe₂) [(dimethylamino)trimethylsilane]", "r²SCAN+rVV10": -2.96, "rev-vdW-DF2": -2.34, "optB88-vdW": -2.67}, {"member": "aniline", "r²SCAN+rVV10": -1.13, "rev-vdW-DF2": -0.9, "optB88-vdW": -1.31}], "agreement": {"margin": 0.1, "all methods": {"on_each_member's_sign": {"agree": 3, "disagree": 0}, "on_each_pair's_order": {"agree": 3, "disagree": 0}}, "rev-vdW-DF2 against r²SCAN+rVV10": {"on_each_member's_sign": {"agree": 3, "disagree": 0}, "on_each_pair's_order": {"agree": 3, "disagree": 0}, "mean_difference": 0.327, "mean_absolute_difference_as_percent_of_the_mean_size": 20.6, "mean_absolute_difference_in_changes_between_members_as_percent_of_their_mean_size": 21.3}, "optB88-vdW against r²SCAN+rVV10": {"on_each_member's_sign": {"agree": 3, "disagree": 0}, "on_each_pair's_order": {"agree": 3, "disagree": 0}, "mean_difference": -0.0233, "mean_absolute_difference_as_percent_of_the_mean_size": 13.7, "mean_absolute_difference_in_changes_between_members_as_percent_of_their_mean_size": 20.4}}}, {"quantity": "the energy of the fastest reaction's top on the layer with one molecule missing, from the reactants, in eV", "methods_and_checks": ["Plane-wave PAW DFT on slabs in the DFT code. Learned potentials proposed the structures, r²SCAN+rVV10 converged them, and any other method is a single point on those. Energies have no zero-point terms. Each member has the fastest of its searched reactions, by transition-state theory at 250 °C and 10 Pa, so the sort can change along the series. A product can fall back until its by-product leaves, or until a further step uses it up, which is assumed to take a second. An H atom that splits off an arriving molecule on a metal is assumed not to return. The layer is one packing in a small periodic cell, on an ideal slab, and a missing molecule repeats in every cell. A real layer has a range of gaps, and boundaries and dirt, and can spread aside to make room. A co-reactant can also change it, as by hydrolysing a silane's remaining ligands. So these numbers don't say whether a real film grows. No barrier in a layer has been checked against a measurement. Forty cases on layers were searched again, from another seed and with twice the effort. In r²SCAN+rVV10, 76 bound states moved by 0.06 eV on average (5% of the binding), and three were lower by 0.2 to 0.9 eV. 126 reactions' tops moved by 0.15 eV (13% of their mean distance from the gas's level): 12 were lower by 0.2 to 1.3 eV, and 14 higher by 0.2 to 1.0. So the fastest rate at 250 °C moved over a hundredfold on 17 of 75 faces. Both searches share their potentials and their rules for sites, and can miss the same path. These are calculated steps on ideal slabs, and no forecast of whether or where a film grows, even where the methods agree. A rule that we built on such steps called 22 of 50 published cases of selective deposition rightly (44%), where always saying “no selectivity” gets 25."], "members": [{"member": "BuSH [butanethiol]", "note": "Hf(NMe₂)₄ → C₈H₂₃HfN₄* + H*, by C–H scission, on the face's metal atoms. Its product has a HfC₈H₂₃N₄ with no bond to the face or the layer. Whether that would stay wasn't calculated.", "r²SCAN+rVV10": 1.25, "rev-vdW-DF2": 1.59, "optB88-vdW": 1.13}, {"member": "SiMe₃(NMe₂) [(dimethylamino)trimethylsilane]", "note": "Hf(NMe₂)₄ → its products* (Hf–N parted). It's taken to have no barrier, which DFT didn't test."}, {"member": "aniline", "note": "Hf(NMe₂)₄ → C₈H₂₃HfN₄* + H*, by C–H scission, on the face's metal atoms. Its product has a HfC₈H₂₃N₄ with no bond to the face or the layer. Whether that would stay wasn't calculated.", "r²SCAN+rVV10": -0.73, "rev-vdW-DF2": -0.46, "optB88-vdW": -0.85}], "agreement": {"margin": 0.1, "all methods": {"on_each_member's_sign": {"agree": 2, "disagree": 0}, "on_each_pair's_order": {"agree": 1, "disagree": 0}}, "rev-vdW-DF2 against r²SCAN+rVV10": {"on_each_member's_sign": {"agree": 2, "disagree": 0}, "on_each_pair's_order": {"agree": 1, "disagree": 0}, "mean_difference": 0.305, "mean_absolute_difference_as_percent_of_the_mean_size": 30.8, "mean_absolute_difference_in_changes_between_members_as_percent_of_their_mean_size": 3.5}, "optB88-vdW against r²SCAN+rVV10": {"on_each_member's_sign": {"agree": 2, "disagree": 0}, "on_each_pair's_order": {"agree": 1, "disagree": 0}, "mean_difference": -0.12, "mean_absolute_difference_as_percent_of_the_mean_size": 12.1, "mean_absolute_difference_in_changes_between_members_as_percent_of_their_mean_size": 0.0}}}]}